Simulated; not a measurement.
{"material": "P6/mmm TaB₂(10-11) on Cmc2₁ Mg₂PN₃(100)", "family": "metals on semiconductors and insulators", "design": {"substrate": "Mg2PN3", "film": "TaB2", "fit": 1}, "method": "One abrupt interface between two stoichiometric slabs in vacuum, at 0 K, with the film strained to the substrate. Indices are on the axes of each space group's standard setting. Each crystal was relaxed beforehand in r²SCAN+rVV10 in VASP. The learned potential PET-MAD ranked its faces and endings, and with D3 chose the arrangement, and but for magnetic metals and some other magnets set the film's thinning and inner displacements and each slab's far face, which DFT holds as they are. r²SCAN+rVV10 in our DFT code (PAW, 480 eV, dipole correction) relaxed up to 6 Å on each side of the interface, and the same atoms of each slab alone, for up to three pairs of endings. The values are those of the pair with the highest work of separation less the cost of its two cuts, which is the potential's less what the bare slabs gain in DFT. Band edges are those of the unstrained bulk crystals in HSE06, plus any spin–orbit shift from r²SCAN in VASP, lined up by the atoms' potentials in each slab's middle, and followed to the interface along any field there.", "check_against_measurements": {"summary": "The barriers were compared with published measurements on 249 pairs, whatever face was measured and with a pair's two barriers related by its measured gap, and were 0.45 eV off for electrons and 0.53 for holes (root mean square), with the largest misses on wide gaps. Their differences between two substrates under one metal beat predicting none, though for electrons only narrowly without the gaps of over 5 eV, but those between two metals on one substrate didn't: they were 0.44 eV off against 0.38, though 70% of those measured at 0.2 eV or more had the right sign. The works were compared with those of 62 pairs, mostly from liquid drops on ceramics or glass and then raised by 28% (the median by which the solid metals' calculated surface energies exceed their liquids' measured surface tensions), and were 0.76 J/m² too high on average, most of all on nitrides, SiC and diamond, and their differences were worse than predicting none (1.04 against 0.54 J/m²). The dipole is unchecked. Where two metals' barriers were calculated to differ by 0.65 eV or more, the measured difference was typically a third of that, so a ranking of metals is the calculation's, and may not hold in real contacts. The 25 electron barriers that were calculated at 0.6 eV or less, with 1.5 eV or more for holes, were 0.5 eV too low on average. About a fifth of the library was added after this comparison: most of its magnets, ordered alloys and semimetals, every crystal of over 24 atoms, and those with Pr, Nd or a noble gas. Eleven electron barriers with those metals, seven of them Cr's, were then 0.77 eV off, or 0.43 without Cr on BN, which was 2.2 eV too low. Three more were stopped unfinished.", "properties": {"electron barrier": {"bar": "missed, with an error in a change of substrate of 0.63 eV, against a bar of 0.40 and 1.31 for predicting no change", "least_change_taken_as_resolved": "0.65 eV"}, "hole barrier": {"bar": "missed, with an error in a change of substrate of 0.80 eV, against a bar of 0.40 and 1.71 for predicting no change", "least_change_taken_as_resolved": "0.8 eV"}}, "failed": {"a barrier's change between two metals on one substrate": "an error of 0.44 eV, against a bar of 0.40 and 0.38 for predicting no change", "work of separation": "an error in a change of 1.04 J/m², against a bar of 0.45 and 0.54 for predicting no change"}}, "known_limit": "Against measurements of liquid metals on crystals with a gap, this method's works of separation did worse than predicting no change. They are those of ideal, clean faces, and can be many times the measured ones, above all on diamond, SiC and nitrides.", "warnings": ["Nothing tests how far the two crystals would react in time, or whether this interface could be grown. Other faces, endings or oxygen contents can give very different values."], "substrate": {"formula": "Mg2PN3", "space_group": "Cmc2_1", "lattice_lengths_A": [9.699, 5.637, 4.687], "face": "(100)", "cells_in_the_ending": 1, "outer_planes_before_relaxing": "Mg₂N₂, P₂N₂ at 1.6 Å, Mg₂N₂ at 3.1 Å", "on_the_relaxed_bare_face": "each element's outermost atom lies at a depth of 0.0 Å for Mg, 0.1 Å for N and 1.5 Å for P", "hse06_gap_eV": 5.15, "r2scan_rvv10_gap_without_spin_orbit_coupling_eV": 4.32, "spin_orbit_coupling_included": false, "bare_ionisation_energy_eV": 4.45, "bare_electron_affinity_eV": -0.7}, "film": {"formula": "TaB2", "space_group": "P6/mmm", "lattice_lengths_A": [3.082, 3.082, 3.31], "face": "(10-11)", "cells_in_the_ending": 1, "outer_planes_before_relaxing": "B, Ta at 0.3 Å, B at 0.7 Å, B at 2.1 Å", "on_the_relaxed_bare_face": "each element's outermost atom lies at a depth of 0.0 Å for B and 0.4 Å for Ta", "note": "The lattice lengths are the unstrained crystal's, and the bare levels the strained film's.", "bare_work_function_eV": 4.52}, "fit": "4 cells of TaB₂(10-11) on 2 of Mg₂PN₃(100), with [2-1-1-3] along [001], in 52.8 Å² and 168 atoms; the film is strained by +3.9% and −3.0% in the plane and +0.1% along its normal", "values": {"electron_barrier_eV": 3.55, "hole_barrier_eV": 1.6, "work_of_separation_J_per_m2": 1.07, "shortest_distance_across_A": 2.33, "interface_dipole_eV": 1.67}, "standard_errors": {}, "definitions": {"electron_barrier_eV": "The substrate's conduction edge less the Fermi level.", "hole_barrier_eV": "The Fermi level less the substrate's valence edge.", "work_of_separation_J_per_m2": "The energy to part the interface into two relaxed slabs, with the film still strained.", "shortest_distance_across_A": "The shortest distance between an atom of the substrate and one of the film.", "interface_dipole_eV": "How far joining raises the film's levels against the substrate's, from where a common vacuum level puts them."}, "search": ["the learned potential PET-MAD, with D3's dispersion, relaxed 32 placings, and has a work of separation of 1.33 J/m² for this one", "Mg₂PN₃ ends, before relaxing and in one cell of its face, in Mg₂N₂, P₂N₂ at 1.6 Å, Mg₂N₂ at 3.1 Å", "TaB₂ ends, before relaxing and in one cell of its face, in B, Ta at 0.3 Å, B at 0.7 Å, B at 2.1 Å"], "other_endings": [], "bonding": "shortest distance across 2.33 Å (B–Mg, the film's atom first); contacts within 1.17 times their covalent radii and 0.7 Å of both atoms' shortest: B–Mg 5.7 per nm² at 2.33–2.53 Å, Ta–N 3.8 per nm² at 2.39–2.55 Å, Ta–Mg 5.7 per nm² at 2.92–3.04 Å", "structure": {"cell_A": [[4.687, 0.0, 0.0], [0.0, 11.274, 0.0], [0.0, 0.0, 44.8]], "symbols": "Mg Mg N N P P N N N N Mg Mg Mg Mg N N P P N N N N Mg Mg Mg Mg N N P P N N N N Mg Mg Mg Mg N N P P N N N N Mg Mg Mg Mg N N P P N N N N Mg Mg Mg Mg N N P P N N N N Mg Mg Mg Mg N N P P N N N N Mg Mg Mg Mg N N P P N N N N Mg Mg B Ta B B Ta B B Ta B B Ta B B Ta B B Ta B B Ta B B Ta B B Ta B B Ta B B Ta B B Ta B B Ta B B Ta B B Ta B B Ta B B Ta B B Ta B B Ta B B Ta B B Ta B B Ta B B Ta B B Ta B", "substrate_atoms": 96, "positions_from_the_learned_potential_A": [[2.38, 1.9, 7.04], [0.04, 3.74, 7.04], [4.47, 1.73, 7.14], [2.13, 3.91, 7.14], [2.45, 4.71, 8.51], [0.1, 0.93, 8.51], [4.11, 5.02, 8.53], [1.77, 0.61, 8.53], [2.11, 3.92, 9.9], [4.46, 1.71, 9.9], [4.68, 3.76, 10.12], [2.33, 1.88, 10.13], [2.34, 4.7, 11.8], [4.68, 0.94, 11.8], [4.45, 4.53, 12.02], [2.11, 1.11, 12.02], [2.44, 1.91, 13.39], [0.1, 3.73, 13.39], [4.11, 2.2, 13.39], [1.76, 3.44, 13.39], [2.11, 1.11, 14.75], [4.45, 4.53, 14.75], [4.68, 0.94, 14.97], [2.34, 4.7, 14.97], [2.34, 1.88, 16.65], [4.68, 3.75, 16.65], [4.45, 1.71, 16.87], [2.11, 3.93, 16.87], [2.44, 4.72, 18.24], [0.1, 0.91, 18.24], [4.11, 5.02, 18.24], [1.76, 0.62, 18.24], [2.11, 3.93, 19.6], [4.45, 1.71, 19.6], [4.67, 3.77, 19.86], [2.33, 1.87, 19.86], [2.32, 4.72, 21.55], [4.68, 0.92, 21.53], [4.45, 4.58, 21.82], [2.11, 1.11, 21.84], [2.51, 1.95, 23.18], [0.11, 3.75, 23.17], [4.16, 2.22, 23.08], [1.78, 3.47, 23.16], [2.3, 1.18, 24.59], [4.39, 4.48, 24.59], [0.15, 1.0, 24.68], [2.17, 4.74, 24.79], [2.38, 7.53, 7.04], [0.04, 9.38, 7.04], [4.47, 7.37, 7.14], [2.13, 9.55, 7.14], [2.45, 10.34, 8.51], [0.1, 6.57, 8.51], [4.11, 10.66, 8.53], [1.77, 6.25, 8.53], [2.11, 9.56, 9.9], [4.46, 7.35, 9.9], [4.68, 9.4, 10.12], [2.33, 7.51, 10.13], [2.34, 10.34, 11.8], [4.68, 6.57, 11.8], [4.45, 10.16, 12.02], [2.11, 6.75, 12.02], [2.44, 7.54, 13.39], [0.1, 9.37, 13.39], [4.11, 7.84, 13.39], [1.76, 9.08, 13.39], [2.11, 6.75, 14.75], [4.45, 10.16, 14.75], [4.68, 6.57, 14.97], [2.34, 10.34, 14.97], [2.34, 7.52, 16.65], [4.68, 9.39, 16.65], [4.45, 7.35, 16.87], [2.11, 9.56, 16.87], [2.44, 10.36, 18.24], [0.1, 6.55, 18.24], [4.11, 10.65, 18.24], [1.76, 6.26, 18.24], [2.11, 9.56, 19.6], [4.45, 7.35, 19.6], [0.01, 9.37, 19.76], [2.34, 7.52, 19.8], [2.35, 10.35, 21.45], [4.67, 6.61, 21.5], [4.45, 10.15, 21.57], [2.09, 6.76, 21.66], [2.37, 7.57, 23.03], [0.08, 9.42, 22.97], [4.04, 7.88, 23.05], [1.73, 9.1, 23.0], [1.92, 6.73, 24.34], [4.48, 10.35, 24.21], [4.44, 6.57, 24.58], [2.45, 10.41, 24.49], [3.63, 9.22, 37.76], [2.49, 11.2, 37.35], [0.13, 10.41, 37.38], [1.2, 10.05, 35.72], [3.55, 9.24, 35.36], [1.17, 8.44, 35.03], [3.46, 10.9, 33.65], [1.09, 10.1, 33.3], [3.4, 9.31, 32.96], [4.48, 8.95, 31.57], [3.27, 10.99, 31.22], [0.9, 10.18, 30.89], [2.01, 9.82, 29.54], [4.31, 9.02, 29.19], [3.14, 11.05, 28.8], [4.18, 10.66, 27.29], [1.83, 9.85, 27.28], [4.22, 9.05, 26.78], [0.11, 0.76, 37.76], [3.66, 2.74, 37.35], [1.3, 1.95, 37.38], [2.37, 1.59, 35.72], [0.03, 0.79, 35.36], [2.34, 11.26, 35.03], [4.63, 2.45, 33.65], [2.26, 1.65, 33.3], [4.57, 0.86, 32.96], [0.97, 0.49, 31.57], [4.44, 2.52, 31.2], [2.09, 1.73, 30.87], [3.18, 1.37, 29.45], [0.81, 0.58, 29.19], [4.3, 2.58, 28.71], [0.65, 2.22, 27.17], [2.93, 1.4, 27.01], [0.65, 0.56, 26.9], [1.28, 3.58, 37.76], [0.15, 5.56, 37.35], [2.47, 4.77, 37.38], [3.54, 4.41, 35.72], [1.21, 3.6, 35.36], [3.51, 2.81, 35.03], [1.11, 5.27, 33.65], [3.43, 4.47, 33.3], [1.05, 3.68, 32.96], [2.14, 3.31, 31.57], [0.93, 5.33, 31.22], [3.26, 4.54, 30.86], [4.35, 4.17, 29.44], [2.0, 3.38, 29.13], [0.81, 5.39, 28.78], [1.92, 5.04, 27.27], [4.27, 4.27, 26.95], [1.87, 3.41, 26.79], [2.45, 6.4, 37.76], [1.32, 8.38, 37.35], [3.64, 7.59, 37.38], [0.03, 7.23, 35.72], [2.38, 6.42, 35.36], [4.69, 5.63, 35.03], [2.28, 8.08, 33.65], [4.6, 7.28, 33.3], [2.23, 6.5, 32.96], [3.31, 6.13, 31.57], [2.1, 8.15, 31.25], [4.42, 7.35, 30.89], [0.84, 6.99, 29.51], [3.18, 6.19, 29.16], [2.0, 8.21, 28.86], [3.08, 7.86, 27.27], [0.79, 7.1, 27.2], [3.11, 6.25, 26.82]], "relaxed_positions_A": [[2.38, 1.9, 7.04], [0.04, 3.74, 7.04], [4.47, 1.73, 7.14], [2.13, 3.91, 7.14], [2.45, 4.71, 8.51], [0.1, 0.93, 8.51], [4.11, 5.02, 8.53], [1.77, 0.61, 8.53], [2.11, 3.92, 9.9], [4.46, 1.71, 9.9], [4.68, 3.76, 10.12], [2.33, 1.88, 10.13], [2.34, 4.7, 11.8], [4.68, 0.94, 11.8], [4.45, 4.53, 12.02], [2.11, 1.11, 12.02], [2.44, 1.91, 13.39], [0.1, 3.73, 13.39], [4.11, 2.2, 13.39], [1.76, 3.44, 13.39], [2.11, 1.11, 14.75], [4.45, 4.53, 14.75], [4.68, 0.94, 14.97], [2.34, 4.7, 14.97], [2.34, 1.88, 16.65], [4.68, 3.75, 16.65], [4.45, 1.71, 16.87], [2.11, 3.93, 16.87], [2.44, 4.72, 18.24], [0.1, 0.91, 18.24], [4.11, 5.02, 18.24], [1.76, 0.62, 18.24], [2.11, 3.93, 19.6], [4.45, 1.71, 19.6], [4.66, 3.77, 19.86], [2.32, 1.88, 19.86], [2.32, 4.7, 21.56], [4.69, 0.92, 21.53], [4.46, 4.55, 21.84], [2.12, 1.11, 21.84], [2.51, 1.92, 23.19], [0.11, 3.72, 23.2], [4.17, 2.19, 23.11], [1.78, 3.44, 23.18], [2.29, 1.14, 24.6], [4.39, 4.47, 24.61], [0.16, 0.94, 24.66], [2.21, 4.71, 24.77], [2.38, 7.53, 7.04], [0.04, 9.38, 7.04], [4.47, 7.37, 7.14], [2.13, 9.55, 7.14], [2.45, 10.34, 8.51], [0.1, 6.57, 8.51], [4.11, 10.66, 8.53], [1.77, 6.25, 8.53], [2.11, 9.56, 9.9], [4.46, 7.35, 9.9], [4.68, 9.4, 10.12], [2.33, 7.51, 10.13], [2.34, 10.34, 11.8], [4.68, 6.57, 11.8], [4.45, 10.16, 12.02], [2.11, 6.75, 12.02], [2.44, 7.54, 13.39], [0.1, 9.37, 13.39], [4.11, 7.84, 13.39], [1.76, 9.08, 13.39], [2.11, 6.75, 14.75], [4.45, 10.16, 14.75], [4.68, 6.57, 14.97], [2.34, 10.34, 14.97], [2.34, 7.52, 16.65], [4.68, 9.39, 16.65], [4.45, 7.35, 16.87], [2.11, 9.56, 16.87], [2.44, 10.36, 18.24], [0.1, 6.55, 18.24], [4.11, 10.65, 18.24], [1.76, 6.26, 18.24], [2.11, 9.56, 19.6], [4.45, 7.35, 19.6], [0.01, 9.37, 19.77], [2.35, 7.53, 19.79], [2.35, 10.34, 21.46], [4.67, 6.59, 21.48], [4.45, 10.14, 21.6], [2.1, 6.74, 21.64], [2.39, 7.53, 23.02], [0.1, 9.38, 22.99], [4.06, 7.85, 23.05], [1.75, 9.07, 23.0], [1.96, 6.67, 24.31], [4.5, 10.28, 24.26], [4.51, 6.53, 24.54], [2.46, 10.35, 24.51], [3.62, 9.28, 37.8], [2.48, 11.25, 37.39], [0.12, 10.46, 37.43], [1.19, 10.11, 35.76], [3.54, 9.3, 35.41], [1.16, 8.5, 35.07], [3.45, 10.96, 33.69], [1.08, 10.16, 33.35], [3.39, 9.37, 33.0], [4.47, 9.01, 31.62], [3.26, 11.03, 31.27], [0.9, 10.23, 30.93], [1.99, 9.85, 29.56], [4.29, 9.03, 29.24], [3.13, 11.07, 28.85], [4.15, 10.68, 27.31], [1.8, 9.88, 27.31], [4.18, 9.08, 26.8], [0.11, 0.82, 37.8], [3.65, 2.8, 37.39], [1.29, 2.01, 37.43], [2.37, 1.65, 35.76], [0.03, 0.84, 35.41], [2.34, 11.32, 35.07], [4.62, 2.51, 33.69], [2.25, 1.71, 33.35], [4.56, 0.92, 33.0], [0.96, 0.55, 31.62], [4.43, 2.56, 31.25], [2.07, 1.78, 30.91], [3.16, 1.4, 29.49], [0.77, 0.61, 29.21], [4.29, 2.62, 28.76], [0.64, 2.24, 27.19], [2.93, 1.42, 27.06], [0.63, 0.58, 26.91], [1.28, 3.64, 37.8], [0.14, 5.62, 37.39], [2.47, 4.83, 37.43], [3.54, 4.47, 35.76], [1.2, 3.66, 35.41], [3.51, 2.87, 35.07], [1.11, 5.32, 33.69], [3.42, 4.53, 33.35], [1.05, 3.74, 33.0], [2.13, 3.37, 31.62], [0.92, 5.37, 31.27], [3.25, 4.58, 30.91], [4.34, 4.2, 29.48], [1.98, 3.41, 29.15], [0.79, 5.41, 28.83], [1.89, 5.06, 27.25], [4.26, 4.29, 26.98], [1.85, 3.43, 26.82], [2.45, 6.46, 37.8], [1.31, 8.44, 37.39], [3.64, 7.65, 37.43], [0.02, 7.29, 35.76], [2.37, 6.48, 35.41], [4.68, 5.68, 35.07], [2.28, 8.14, 33.69], [4.59, 7.34, 33.35], [2.22, 6.55, 33.0], [3.3, 6.19, 31.62], [2.1, 8.19, 31.29], [4.43, 7.4, 30.94], [0.83, 7.01, 29.55], [3.17, 6.21, 29.21], [1.99, 8.23, 28.9], [3.04, 7.89, 27.27], [0.75, 7.13, 27.26], [3.07, 6.28, 26.84]], "largest_force_eV_per_A": 0.069}, "run_times": ["structure search with the learned potential PET-MAD and D3 (168 atoms): 462 s on 16 vCPUs (AMD EPYC).", "r²SCAN+rVV10 potentials and edges of a bulk crystal in our DFT code (12 atoms): 14 s on 16 vCPUs (Intel Xeon).", "HSE06 band edges of a bulk crystal in our DFT code (12 atoms): 14 s on 16 vCPUs (AMD EPYC).", "r²SCAN+rVV10 relaxation of a slab in our DFT code, 3 runs (72 to 168 atoms): 59 to 915 s each on 16 vCPUs (AMD EPYC, Intel Xeon).", "r²SCAN+rVV10 single point of a slab in our DFT code, 3 runs (72 to 168 atoms): 114 to 1,260 s each on 16 vCPUs (Intel Xeon)."]}